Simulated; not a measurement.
{"formula": "Y7Te", "space_group": "Cmcm", "property": "orbital make-up of the electronic states", "method": {"name": "r²SCAN, with Löwdin's projections of the states", "program": "our DFT code", "known_error": "In our tests on 61 crystals, our DFT code and VASP agreed within 0.05 eV on a centre and 1 point on a share nine times in ten, but another choice of orbitals often changes a share by 10 to 60% of itself, and typically moves a centre by 0.1 eV, or by 0.3 for an early metal's d and 0.7 for a metal's p."}, "notes": ["Our DFT code projects the states on free atoms' orbitals, made orthogonal by Löwdin's method, and our own script averages over energy, so counts and shares are approximate.", "A shell's centre is the mean energy of the middle 80% of its filled states, over all its element's atoms, and its marks are the means around their 10% and 90% points. Its count includes its share of the bonds, so a formally empty shell has one too.", "Energies are from the Fermi level, and states are counted down to −17 eV. A shell may have gaps between its marks, so its centre is a mean and needn't be a level. Weight in a distant band can pull a mark far out, and the centre too.", "Densities of states are of both spins, and are converged to about 5%, except beside narrow peaks and in dips. Those at the Fermi level are averaged over about 0.1 eV, so beside a steep edge they take in its tail.", "The rest of the states lies in shells that aren't named, such as most elements' outer s, or in no orbital, as between the atoms. Most metals' empty p shells aren't projected on, so their neighbours' counts and shares take in part of that weight.", "The d shell of Y is wide enough to take in part of the neighbours' states, so its weight in the filled states and at the Fermi level can be too high.", "These states are calculated without spin–orbit coupling, which would split Te 5p."], "caution": "The crystal's structure or ground state is in some doubt; see the notes after the results.", "values": {"filled_shells": {"Y 4d": {"electrons_per_atom": 2.1, "centre_eV": -0.98, "lower_mark_eV": -3.1, "upper_mark_eV": -0.2}, "Te 5s": {"electrons_per_atom": 1.6, "centre_eV": -12.56, "lower_mark_eV": -12.8, "upper_mark_eV": -11.4}, "Te 5p": {"electrons_per_atom": 4.5, "centre_eV": -4.38, "lower_mark_eV": -5.3, "upper_mark_eV": -2.3}}, "states_at_the_fermi_level_per_eV_per_atom": 0.72, "mean_states_per_eV_per_atom_in_ranges_from_the_fermi_level": {"−1.5 to 0 eV": 1.13, "−0.3 to 0 eV": 1.04, "0 to 0.3 eV": 0.93, "0 to 1.5 eV": 1.2}, "shares_at_the_fermi_level_percent": {"Y 4d": 88, "Te 5p": 1, "the rest": 11}, "states_at_the_fermi_level_per_eV_per_atom_of_its_element": {"Y 4d": 0.72, "Te 5s": 0.009, "Te 5p": 0.049}}, "structure": {"cell": {"a": 3.888, "b": 12.583, "c": 20.792}, "sites": [["Y", "4c", 0, 0.052, 0.25], ["Y", "8f", 0, 0.1408, 0.0144], ["Y", "8f", 0, 0.2584, 0.6479], ["Y", "8f", 0, 0.4757, 0.1111], ["Te", "4c", 0, 0.3457, 0.25]], "relaxed_in": "r²SCAN", "starting_structure": "a guess, made by putting other elements into another crystal's structure, and relaxing or resizing it with learned potentials"}, "ground_state": {"method": "r²SCAN", "program": "our DFT code", "energy_above_hull_meV_per_atom": 20, "magnetic_order": "ferrimagnetic", "kind_of_order_is_decided_in_this_method": false}, "notes_on_the_results": {"notes": ["Within 1.5 eV of the Fermi level the density of states, per eV and atom and averaged over about 0.1 eV, is highest (1.52) at +1.35 eV. Within 1.5 eV of the Fermi level it is lowest (0.72) at the Fermi level.", "The remaining notes are on the crystal's structure and ground state.", "The magnetic order is undecided, since the lowest states are too close to rank with confidence. DFT often gives a metal weak moments that the real one lacks, so this one's may not be real.", "In its magnetic order, a distortion shifts atoms by up to 0.05 Å, which is averaged out in the structure that is given."]}, "run_times": {"this_property": ["Our DFT code, r²SCAN single point with density of states, with its SCF unconverged (32 atoms, 90 k-points, 396-point k-mesh for the density of states, spin-polarised): 21 min on 16 vCPUs (AMD EPYC).", "Our DFT code, r²SCAN single point with density of states (32 atoms, 90 k-points, 396-point k-mesh for the density of states, spin-polarised): 23 min on 32 vCPUs (Intel Xeon).", "Together these used 18 vCPU-hours."]}}